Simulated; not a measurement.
{"property": "nucleation of a metal on a surface: a small cluster, flat against heaped", "metal": "Au", "atoms": 5, "substrate": "bare θ-TaN(0001), ending in Ta", "series": ["Au clusters on bare θ-TaN(0001), ending in Ta, by the number of atoms", "Clusters of 5 atoms on bare θ-TaN(0001), ending in Ta, by the metal", "Clusters of 5 Au atoms, by the substrate"], "slab": "The slab was cut from the bulk crystal, with 7 atomic layers, and Ta outermost on both sides. The lowest 3 are held at the bulk's places. Its cell has 84 atoms. θ-TaN has the structure of WC, and isn't the usual hexagonal phase, ε. Barrier films are mostly cubic or amorphous.", "method": "Plane-wave PAW DFT, with a dipole correction, a 3×3 k-mesh and 0.15 eV of Gaussian smearing, from which the energies are extrapolated to none. PBEsol (cutoff 510 eV) chose the structures. r²SCAN+rVV10 (510 eV) and RPBE (510 eV) relaxed those again wherever they give a value, with no wider search. All are on r²SCAN+rVV10's lattice. In the DFT code each final energy had a search for lower electronic states with collinear spins, which doesn't try every magnetic order. There is no spin–orbit, zero-point or thermal term, and no vibrations were calculated. The free atom is in each method's lowest state, which needn't be the real atom's.", "search": "The learned potentials PET-MAD-S v1.6.0 and PET-OMat-S v1.0.0 (with D3) and a third one relaxed 490 random, grown and altered starts, and any that split or came within 4.3 Å of its periodic image was dropped. PBEsol at 450 eV on a 2×2 k-mesh shifted off Γ began to relax 22 of their low structures, and went on with 8, of which 4 had the full settings. A potential also chose some of the relaxations' steps, but every structure here ends on DFT's own forces (at most 0.06 eV/Å, or 0.08 in the other relaxed methods).", "definitions": "A cluster is heaped if an atom sits on top of others, or stands over 1.2 Å above one and clearly further from the slab, so an upright one counts. Any other is called flat, and can be tilted, puckered or even three-dimensional. Either may be a saddle. One under which a bond of the slab has parted counts apart, as reacted. Reactions, alloying and defects weren't searched for. But for their difference, the energies are of the lower of flat and heaped, and a positive binding is a gain.", "known_errors": "This method missed our own marks against measurements. In r²SCAN+rVV10, dimers' binding on metals had a median error of 47% (0.09 eV; always guessing the measured median gives 34%), too strong in 6 of 14, with the right sign in 10 of 11 changes over 0.1 eV. Lone atoms' binding, nearly all on metals, had a median error of 26% (0.53 eV; always guessing the measured median gives 15%), too strong in 21 of 26, with the right sign in 48 of 62 changes over 0.1 eV. Whether the flat cluster of six is the lower gave the observed wetting in 50 of 59 pairs, and wrongly said 'wets' in 9 and 'does not wet' in 0, while guessing that metals alone are wetted gets 50. No nitride, silica or passivated face was among these. A search of twice the effort from another seed, on 25 random pairs of this sort, ended over 0.1 eV lower for 8 of 129 structures and as much higher for 1 (by at most 1.2 eV, or 11% of that one's binding against free atoms). It found 6 forms that the first hadn't, and missed 3. With a denser mesh (and a metal one layer thicker) or a wider sheet, the binding per atom of 12 clusters of four against free atoms moved by at most 0.09 eV (2%). Heaped less flat moved by at most 0.11 eV (10% of its mean size), but for one case whose new search missed the lowest heap, by 2.0 eV.", "doubts": ["Some of these results are doubtful; see the notes after them."], "energies_eV": {"heaped less flat, for the whole cluster (positive if flat is lower)": {"PBEsol": 1.23, "r²SCAN+rVV10": 1.26, "RPBE": 0.78}, "binding per atom, against lone adatoms": {"PBEsol": 0.0, "r²SCAN+rVV10": -0.05, "RPBE": -0.17}, "binding of the last atom, against a lone adatom": {"PBEsol": 0.02, "r²SCAN+rVV10": -0.05, "RPBE": -0.3}, "energy per atom over the bulk metal": {"PBEsol": -0.87, "r²SCAN+rVV10": -0.86, "RPBE": -0.99}, "binding per atom, against free atoms": {"PBEsol": 4.6, "r²SCAN+rVV10": 4.68, "RPBE": 3.45}, "binding against two clusters, of 3 and 2 atoms": {"PBEsol": 0.03, "r²SCAN+rVV10": -0.03, "RPBE": -0.42}}, "agreement_on_the_sign": {"heaped less flat, for the whole cluster (positive if flat is lower)": "all 3 methods agree", "binding per atom, against lone adatoms": "too close to tell, as a value is within 0.04 eV of zero"}, "structures_in_PBEsol": {"surface_cell_ang": [[10.15, 0.0], [-5.07, 8.79]], "flat": {"shape": "planar", "raised_atoms": 0, "distances_between_neighbours_ang": [2.92, 2.92, 2.96, 2.97, 2.97, 2.98, 2.98], "each_atom's_nearest_in_the_slab_ang": ["Ta 2.73, Ta 2.76, Ta 2.76", "Ta 2.68, Ta 2.70, Ta 2.72", "Ta 2.68, Ta 2.70, Ta 2.72", "Ta 2.69, Ta 2.72, Ta 2.73", "Ta 2.69, Ta 2.72, Ta 2.73"], "heights_over_the_clean_slab's_highest_atom_but_H_ang": [2.17, 2.08, 2.08, 2.12, 2.12], "largest_move_of_a_slab_atom_but_H_ang": 0.06, "bader_charge_e": -3.0, "atoms'_Hirshfeld_moments_muB": [0.0, 0.0, 0.0, 0.0, 0.0], "moment_of_the_cell_muB": 0.0, "work_function_eV": 4.26, "binding_within_the_cluster_lifted_off_and_frozen_eV": 8.17, "binding_of_that_frozen_cluster_to_the_slab_eV": 14.85, "distance_to_its_periodic_image_ang": 5.0, "atoms_from_its_middle_ang": ["Au -1.03 0.00 0.06", "Au -1.04 -2.92 -0.03", "Au -1.04 2.92 -0.03", "Au 1.55 1.48 0.01", "Au 1.55 -1.48 0.01"], "nearest_slab_atoms_ang": ["Ta -1.92 -1.47 -2.11", "Ta -1.92 1.47 -2.11", "Ta 0.69 0.00 -2.07", "Ta 0.70 2.97 -2.10", "Ta 0.70 -2.97 -2.10", "Ta -1.89 -4.45 -2.11", "Ta -1.89 4.45 -2.11", "Ta 3.27 -1.47 -2.11", "Ta 3.27 1.47 -2.12"]}, "heaped": {"shape": "three-dimensional", "raised_atoms": 1, "distances_between_neighbours_ang": [2.72, 2.72, 2.73, 2.9, 2.99, 3.01, 3.02], "each_atom's_nearest_in_the_slab_ang": ["Ta 2.71, Ta 2.75, Ta 2.76", "Ta 2.68, Ta 2.69, Ta 2.70", "Ta 2.70, Ta 2.71, Ta 2.72", "Ta 2.70, Ta 2.72, Ta 2.72", "Ta 4.54"], "heights_over_the_clean_slab's_highest_atom_but_H_ang": [2.15, 2.07, 2.09, 2.1, 4.21], "largest_move_of_a_slab_atom_but_H_ang": 0.06, "bader_charge_e": -2.56, "atoms'_Hirshfeld_moments_muB": [0.0, 0.0, 0.0, 0.0, 0.0], "moment_of_the_cell_muB": 0.0, "work_function_eV": 4.53, "binding_within_the_cluster_lifted_off_and_frozen_eV": 7.72, "binding_of_that_frozen_cluster_to_the_slab_eV": 14.08, "distance_to_its_periodic_image_ang": 5.1, "atoms_from_its_middle_ang": ["Au -0.71 -0.62 -0.38", "Au -0.66 -3.52 -0.46", "Au -0.71 2.36 -0.43", "Au 1.90 0.88 -0.42", "Au 0.19 0.90 1.69"], "nearest_slab_atoms_ang": ["Ta 1.05 -3.54 -2.51", "Ta -1.57 -2.05 -2.52", "Ta 3.58 0.87 -2.53", "Ta -1.55 3.84 -2.53", "Ta -1.55 -5.03 -2.51", "Ta -1.59 0.87 -2.53", "Ta 1.03 2.38 -2.52", "Ta 1.03 -0.64 -2.51"]}}, "lone_adatom": {"binding_against_the_free_atom_eV": {"PBEsol": 4.61, "r²SCAN+rVV10": 4.72, "RPBE": 3.62}, "in_PBEsol": {"each_atom's_nearest_in_the_slab_ang": ["Ta 2.68, Ta 2.68, Ta 2.68"], "heights_over_the_clean_slab's_highest_atom_but_H_ang": [2.05], "largest_move_of_a_slab_atom_but_H_ang": 0.05, "bader_charge_e": -0.65, "atoms'_Hirshfeld_moments_muB": [0.0], "moment_of_the_cell_muB": 0.0, "work_function_eV": 4.73}}, "free_atom's_unpaired_electrons": {"PBEsol": 1.0, "r²SCAN+rVV10": 1.0, "RPBE": 1.0}, "bulk_metal_cohesive_energy_eV": {"PBEsol": 3.73, "r²SCAN+rVV10": 3.82, "RPBE": 2.46}, "clean_slab_in_PBEsol": {"work_function_eV": 5.13}, "other_runs": "Those of the lone adatom, the clean slab and the other references are in this pair's record of two atoms, and each smaller cluster's in its own.", "notes_on_the_results": {"doubts": ["The program questioned the state or energy of the flat cluster of 4 in r²SCAN+rVV10 (unconfirmed_state), the heaped cluster of 4 in r²SCAN+rVV10 (unconfirmed_state), the flat cluster in r²SCAN+rVV10 (unconfirmed_state), the heaped cluster in r²SCAN+rVV10 (unconfirmed_state) and the clean slab in r²SCAN+rVV10 (lower_energy_magnetic_state, unconfirmed_state).", "The clean slab is magnetic in r²SCAN+rVV10, which may be an artefact, and the energies there include whatever of that magnetism the metal quenches."]}, "run_times": ["relaxations with a learned potential, and not DFT, 5 runs (89 atoms): 1 to 14 s each on one shared H100.", "search for a cluster's structures on the learned potential PET-MAD-S v1.6.0 (89 atoms): 368 s on 8 vCPUs (AMD EPYC).", "search for a cluster's structures on the learned potential PET-OMat-S v1.0.0 (89 atoms): 294 s on 8 vCPUs (AMD EPYC).", "PBEsol points of a first look at a cluster, in the DFT code, 10 runs (89 atoms): 69 to 137 s each on 8 vCPUs (AMD EPYC, Intel Xeon).", "PBEsol points of a first look at a cluster (first steps chosen on PET-MAD-S v1.6.0, corrected to them), in the DFT code, 5 runs (89 atoms): 90 to 112 s each on 8 vCPUs (AMD EPYC).", "PBEsol points of a first look at a cluster (first steps chosen on PET-OMat-S v1.0.0, corrected to them), in the DFT code, 7 runs (89 atoms): 88 to 190 s each on 8 vCPUs (AMD EPYC, Intel Xeon).", "PBEsol points that relax a cluster, with the search for lower states (first steps chosen on PET-MAD-S v1.6.0, corrected to them), in the DFT code, 2 runs (89 atoms): 973 to 1,340 s each on 16 vCPUs (Intel Xeon).", "PBEsol points that relax a cluster, with the search for lower states, in the DFT code (89 atoms): 549 s on 16 vCPUs (AMD EPYC).", "PBEsol points that relax a cluster, with the search for lower states (first steps chosen on PET-OMat-S v1.0.0, corrected to them), in the DFT code (89 atoms): 959 s on 16 vCPUs (Intel Xeon).", "r²SCAN+rVV10 points that relax a cluster, with the search for lower states (first steps chosen on PET-MAD-S v1.6.0, corrected to them), in the DFT code, 2 runs (89 atoms): 2,874 to 6,450 s each on 16 vCPUs (AMD EPYC, Intel Xeon).", "RPBE points that relax a cluster, with the search for lower states (first steps chosen on PET-MAD-S v1.6.0, corrected to them), in the DFT code, 2 runs (89 atoms): 1,711 to 1,907 s each on 16 vCPUs (AMD EPYC 9755, Intel Xeon).", "PBEsol single points of a cluster lifted off its slab, with the search for lower states, in the DFT code, 2 runs (5 atoms): 56 to 66 s each on 8 vCPUs (AMD EPYC 9755, Intel Xeon)."]}